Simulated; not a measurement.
{"material": "Imma SiB₃(110) on Fd-3m Ge(110)", "family": "junctions of semiconductors and insulators", "design": {"substrate": "Ge", "film": "SiB3", "fit": 1}, "method": "One abrupt interface between two stoichiometric slabs in vacuum, at 0 K, with the film strained to the substrate. Indices are on the axes of each space group's standard setting. Each crystal was relaxed beforehand in r²SCAN+rVV10 in VASP. The learned potential PET-MAD ranked its faces and endings, and with D3 chose the arrangement, and but for magnetic metals and some other magnets set the film's thinning and inner displacements and each slab's far face, which DFT holds as they are. r²SCAN+rVV10 in our DFT code (PAW, 480 eV, dipole correction) relaxed up to 6 Å on each side of the interface, and the same atoms of each slab alone, for up to three pairs of endings. The values are those of the pair with the highest work of separation less the cost of its two cuts, which is the potential's less what the bare slabs gain in DFT. Band edges are those of the unstrained bulk crystals in HSE06, plus any spin–orbit shift from r²SCAN in VASP, lined up by the atoms' potentials in each slab's middle, and followed to the interface along any field there.", "check_against_measurements": {"summary": "The valence offsets were compared with published measurements on 103 pairs, whatever face was measured, and the conduction offsets on 40, many of them derived from measured gaps. They were 0.91 and 0.93 eV off (root mean square). Half of the valence offsets were within 0.38 eV, but 19 missed by over 1 eV, and the worst by 3.9 eV. Sorted afterwards, those with a face that is said to be made neutral by a partly filled plane, or with a warning of a field, did no better than predicting no change, and those with a gap of over 6 eV were about 1.2 eV off. The work and the dipole are unchecked. About a fifth of the library was added after this comparison: most of its magnets, ordered alloys and semimetals, every crystal of over 24 atoms, and those with Pr, Nd or a noble gas.", "properties": {"valence offset": {"bar": "missed, with a mean error in a change of 0.92 eV, against a bar of 0.35 and 1.76 for predicting no change", "least_change_taken_as_resolved": "0.95 eV"}, "conduction offset": {"bar": "missed, with a mean error in a change of 0.70 eV, against a bar of 0.35 and 1.42 for predicting no change", "least_change_taken_as_resolved": "0.95 eV"}}}, "known_limit": "Our DFT code often warns that a k-mesh, which is shifted off Γ, lacks the crystal's symmetry. For 107 bulk crystals with that warning, the HSE06 gaps were within 0.1 eV of VASP's. Its effect on the slabs is untested.", "warnings": ["Only those faces of SiB₃ that have small cells were tried, so it may have one of lower energy.", "Nothing tests how far the two crystals would react in time, or whether this interface could be grown. Other faces, endings or oxygen contents can give very different values."], "caution": "Some of these results are doubtful; see the notes after them.", "substrate": {"formula": "Ge", "space_group": "Fd-3m", "lattice_lengths_A": [5.658, 5.658, 5.658], "face": "(110)", "cells_in_the_ending": 1, "outer_planes_before_relaxing": "Ge₂, Ge₂ at 2.0 Å", "hse06_gap_eV": 0.67, "r2scan_rvv10_gap_without_spin_orbit_coupling_eV": 0.44, "spin_orbit_coupling_included": true, "bare_ionisation_energy_eV": 4.76, "bare_electron_affinity_eV": 4.09}, "film": {"formula": "SiB3", "space_group": "Imma", "lattice_lengths_A": [8.352, 12.542, 6.2], "face": "(110)", "cells_in_the_ending": 1, "outer_planes_before_relaxing": "B, SiB₂ at 0.4 Å, B₂ at 1.1 Å, Si₂B₂ at 1.6 Å", "on_the_relaxed_bare_face": "each element's outermost atom lies at a depth of 0.0 Å for B and 0.7 Å for Si", "note": "The lattice lengths are the unstrained crystal's, and the bare levels the strained film's.", "hse06_gap_eV": 2.19, "r2scan_rvv10_gap_without_spin_orbit_coupling_eV": 1.53, "spin_orbit_coupling_included": false, "bare_ionisation_energy_eV": 5.26, "bare_electron_affinity_eV": 3.07}, "fit": "2 cells of SiB₃(110) on 4 of Ge(110), with [1-1-1] along [1-10], in 90.5 Å² and 320 atoms; the film is strained by +1.3% and −4.3% in the plane and +0.7% along its normal", "values": {"valence_offset_eV": -1.09, "conduction_offset_eV": 0.42, "work_of_separation_J_per_m2": 2.39, "shortest_distance_across_A": 2.06, "interface_dipole_eV": -0.6, "alignment": "straddling (type I), with the lower conduction edge in Ge and the higher valence edge in Ge"}, "standard_errors": {}, "definitions": {"valence_offset_eV": "The film's valence edge less the substrate's.", "conduction_offset_eV": "The film's conduction edge less the substrate's.", "work_of_separation_J_per_m2": "The energy to part the interface into two relaxed slabs, with the film still strained.", "shortest_distance_across_A": "The shortest distance between an atom of the substrate and one of the film.", "interface_dipole_eV": "How far joining raises the film's levels against the substrate's, from where a common vacuum level puts them."}, "search": ["the learned potential PET-MAD, with D3's dispersion, relaxed 32 placings, and has a work of separation of 2.65 J/m² for this one", "Ge ends, before relaxing and in one cell of its face, in Ge₂, Ge₂ at 2.0 Å", "SiB₃ ends, before relaxing and in one cell of its face, in B, SiB₂ at 0.4 Å, B₂ at 1.1 Å, Si₂B₂ at 1.6 Å", "the far face of Ge, away from the interface, is capped with hydrogen, which the count of atoms includes"], "other_endings": [], "bonding": "shortest distance across 2.06 Å (B–Ge, the film's atom first); contacts within 1.17 times their covalent radii and 0.7 Å of both atoms' shortest: B–Ge 5.5 per nm² at 2.06–2.15 Å, Si–Ge 3.3 per nm² at 2.35–2.55 Å", "structure": {"cell_A": [[-8.002, 0.0, 0.0], [-4.001, -11.316, 0.0], [0.0, 0.0, 60.48]], "symbols": "Ge Ge Ge Ge Ge Ge Ge Ge Ge Ge Ge Ge Ge Ge Ge Ge Ge Ge Ge Ge Ge Ge H H Ge Ge Ge Ge Ge Ge Ge Ge Ge Ge Ge Ge Ge Ge Ge Ge Ge Ge Ge Ge Ge Ge H H Ge Ge Ge Ge Ge Ge Ge Ge Ge Ge Ge Ge Ge Ge Ge Ge Ge Ge Ge Ge Ge Ge H H Ge Ge Ge Ge Ge Ge Ge Ge Ge Ge Ge Ge Ge Ge Ge Ge Ge Ge Ge Ge Ge Ge H H B B B Si B B Si B B Si B B Si B B B B B B Si B B Si B B Si B B Si B B B B B B Si B B Si B B Si B B Si B B B B B B Si B B Si B B Si B B Si B B B B B B Si B B Si B B Si B B Si B B B B B B Si B B Si B B Si B B Si B B B B B B Si B B Si B B Si B B Si B B B B B B Si B B Si B B Si B B Si B B B B B B Si B B Si B B Si B B Si B B B B B B Si B B Si B B Si B B Si B B B B B B Si B B Si B B Si B B Si B B B B B B Si B B Si B B Si B B Si B B B B B B Si B B Si B B Si B B Si B B B B B B Si B B Si B B Si B B Si B B B", "substrate_atoms": 96, "positions_from_the_learned_potential_A": [[-6.0, -1.43, 8.17], [-8.0, -2.81, 8.17], [-8.0, -4.24, 10.14], [-6.0, -5.66, 10.14], [-6.0, -1.41, 12.15], [-8.0, -2.83, 12.15], [-8.0, -4.24, 14.15], [-6.0, -0.0, 14.15], [-6.0, -1.41, 16.15], [-8.0, -2.83, 16.15], [-8.0, -4.24, 18.15], [-6.0, -5.66, 18.15], [-6.0, -1.41, 20.15], [-8.0, -2.83, 20.15], [-8.0, -4.24, 22.15], [-6.0, -0.0, 22.15], [-6.0, -1.4, 24.15], [-7.96, -2.87, 24.22], [-7.97, -4.17, 26.36], [-6.05, -5.78, 26.33], [-6.23, -1.3, 28.32], [-8.23, -2.72, 28.47], [-6.0, -0.52, 6.93], [-7.99, -3.72, 6.93], [-2.0, -1.43, 8.17], [-4.0, -2.81, 8.17], [-4.0, -4.24, 10.14], [-10.0, -5.66, 10.14], [-2.0, -1.41, 12.15], [-4.0, -2.83, 12.15], [-4.0, -4.24, 14.15], [-2.0, -0.0, 14.15], [-2.0, -1.41, 16.15], [-4.0, -2.83, 16.15], [-4.0, -4.24, 18.15], [-2.0, -5.66, 18.15], [-2.0, -1.41, 20.15], [-4.0, -2.83, 20.15], [-4.0, -4.24, 22.15], [-2.0, -0.0, 22.15], [-1.96, -1.45, 24.13], [-4.02, -2.82, 24.11], [-4.11, -4.34, 26.01], [-1.97, -5.52, 26.04], [-2.24, -1.35, 28.06], [-4.13, -2.92, 27.95], [-2.0, -0.52, 6.93], [-3.99, -3.72, 6.93], [-6.0, -7.09, 8.17], [-8.0, -8.46, 8.17], [-8.0, -9.9, 10.14], [-6.0, -11.31, 10.14], [-6.0, -7.07, 12.15], [-8.0, -8.49, 12.15], [-8.0, -9.9, 14.15], [-6.0, -5.66, 14.15], [-6.0, -7.07, 16.15], [-8.0, -8.49, 16.15], [-8.0, -9.9, 18.15], [-2.0, 0.0, 18.15], [-6.0, -7.07, 20.15], [-8.0, -8.49, 20.15], [-8.0, -9.9, 22.15], [-6.0, -5.66, 22.15], [-6.03, -7.06, 24.2], [-8.02, -8.49, 24.14], [-7.97, -9.94, 26.1], [-5.98, -11.31, 26.08], [-5.62, -7.01, 28.53], [-7.95, -8.67, 28.17], [-6.0, -6.18, 6.93], [-7.99, -9.37, 6.93], [-10.0, -7.09, 8.17], [-4.0, -8.46, 8.17], [-4.0, -9.9, 10.14], [-10.0, -11.31, 10.14], [-10.0, -7.07, 12.15], [-4.0, -8.49, 12.15], [-4.0, -9.9, 14.15], [-10.0, -5.66, 14.15], [-10.0, -7.07, 16.15], [-4.0, -8.49, 16.15], [-4.0, -9.9, 18.15], [-6.0, 0.0, 18.15], [-10.0, -7.07, 20.15], [-4.0, -8.49, 20.15], [-4.0, -9.9, 22.15], [-10.0, -5.66, 22.15], [-10.0, -7.05, 24.13], [-4.01, -8.48, 24.18], [-3.98, -9.9, 26.18], [-6.0, -0.04, 26.18], [-9.75, -7.06, 27.82], [-3.71, -8.5, 28.16], [-10.0, -6.18, 6.93], [-3.99, -9.37, 6.93], [-3.83, -10.79, 53.55], [-10.25, -11.09, 53.34], [-10.8, -9.56, 53.35], [-5.98, -8.37, 53.03], [-7.44, -0.88, 52.72], [-4.4, -9.46, 52.7], [-2.73, -0.28, 52.13], [-4.79, -11.18, 52.18], [-9.57, -9.95, 52.22], [-7.66, -9.48, 52.0], [-5.97, -0.32, 51.74], [-10.92, -8.96, 51.73], [-4.49, -1.48, 51.27], [-7.58, -0.42, 50.98], [-4.22, -9.94, 50.98], [-10.5, -10.31, 50.69], [-6.94, -8.79, 50.19], [-5.88, -7.36, 49.88], [-5.21, -9.13, 49.86], [-2.86, -0.63, 49.69], [-7.48, -7.52, 49.15], [-6.49, -10.08, 49.11], [-9.61, -10.26, 48.83], [-7.89, -9.15, 48.66], [-4.7, -7.91, 48.65], [-4.96, -1.17, 48.53], [-8.1, -1.31, 48.17], [-5.11, -9.52, 48.16], [-11.79, -10.77, 47.55], [-7.38, -7.95, 47.45], [-6.71, -9.7, 47.43], [-5.66, -8.28, 47.1], [-4.07, -1.12, 46.72], [-2.38, -1.49, 46.38], [-7.0, -11.03, 46.37], [-9.98, -9.92, 46.25], [-9.68, -8.1, 45.66], [-8.61, -11.17, 45.64], [-4.97, -7.61, 45.3], [-5.01, -1.49, 45.18], [-1.88, -0.32, 45.14], [-11.92, -11.17, 45.02], [-8.29, -7.61, 44.67], [-7.21, -10.68, 44.65], [-6.91, -8.85, 44.05], [-9.89, -7.75, 43.94], [-4.51, -0.31, 43.94], [-2.82, -0.68, 43.6], [-11.23, -10.5, 43.22], [-10.18, -9.08, 42.89], [-9.51, -10.83, 42.87], [-5.1, -8.0, 42.76], [-3.78, -9.26, 42.15], [-6.79, -0.49, 42.14], [-1.91, -0.66, 41.79], [-4.18, -10.88, 41.66], [-9.01, -9.64, 41.64], [-7.28, -8.54, 41.53], [-10.41, -8.71, 41.17], [-9.41, -11.26, 41.16], [-4.09, -1.2, 40.55], [-3.68, -9.69, 40.44], [-7.01, -0.12, 40.43], [-9.97, -10.02, 40.09], [-6.37, -8.52, 39.71], [-4.68, -8.89, 39.37], [-7.3, -1.45, 39.37], [-2.28, -0.35, 39.25], [-5.98, -9.83, 38.66], [-6.91, -7.25, 38.64], [-9.27, -9.35, 38.29], [-7.31, -8.88, 38.17], [-4.18, -7.72, 38.13], [-10.22, -7.25, 38.02], [-4.59, -9.35, 37.67], [-7.52, -1.1, 37.65], [-11.21, -10.59, 37.05], [-6.19, -9.49, 36.94], [-6.81, -7.71, 36.94], [-5.12, -8.08, 36.6], [-3.53, -0.92, 36.22], [-6.48, -10.82, 35.88], [-1.81, -1.25, 35.86], [-9.41, -9.74, 35.76], [-8.09, -11.0, 35.15], [-9.1, -7.88, 35.15], [-4.21, -8.05, 34.78], [-4.48, -1.29, 34.66], [-1.3, -0.05, 34.67], [-11.58, -10.28, 34.46], [-6.7, -10.43, 34.2], [-7.72, -7.33, 34.16], [-6.32, -8.57, 33.62], [-3.96, -0.1, 33.45], [-9.33, -7.51, 33.44], [-2.2, -0.4, 33.14], [-10.67, -10.26, 32.6], [-8.95, -10.61, 32.37], [-9.61, -8.83, 32.39], [-4.64, -7.77, 32.05], [-6.19, -0.24, 31.53], [-11.17, -8.96, 31.52], [-5.47, -11.11, 31.33], [-11.53, -10.61, 31.0], [-8.4, -9.37, 31.23], [-6.42, -8.99, 31.18], [-8.7, -11.02, 30.66], [-9.72, -8.39, 30.69], [-3.17, -0.88, 30.21], [-10.23, -11.1, 29.81], [-10.9, -9.44, 29.81], [-9.12, -9.66, 29.66], [-5.83, -5.13, 53.55], [-4.25, -5.43, 53.34], [-4.8, -3.9, 53.35], [-7.98, -2.72, 53.03], [-5.43, -6.54, 52.72], [-6.4, -3.8, 52.7], [-8.74, -5.94, 52.13], [-6.79, -5.52, 52.18], [-3.57, -4.3, 52.22], [-1.66, -3.83, 52.0], [-3.97, -5.98, 51.74], [-4.92, -3.31, 51.73], [-10.49, -7.14, 51.27], [-5.58, -6.07, 50.98], [-6.22, -4.28, 50.98], [-4.5, -4.66, 50.69], [-8.95, -3.13, 50.19], [-7.88, -1.71, 49.88], [-7.21, -3.47, 49.86], [-8.86, -6.28, 49.69], [-1.48, -1.87, 49.15], [-8.49, -4.43, 49.11], [-3.61, -4.6, 48.83], [-1.89, -3.49, 48.66], [-6.7, -2.25, 48.65], [-2.96, -6.82, 48.53], [-6.1, -6.97, 48.17], [-7.11, -3.86, 48.16], [-5.79, -5.12, 47.55], [-1.38, -2.29, 47.45], [-8.71, -4.04, 47.43], [-7.66, -2.62, 47.1], [-10.07, -6.78, 46.72], [-8.38, -7.15, 46.38], [-9.0, -5.37, 46.37], [-3.98, -4.27, 46.25], [-3.67, -2.44, 45.66], [-2.61, -5.51, 45.64], [-6.97, -1.95, 45.3], [-3.01, -7.15, 45.18], [-7.88, -5.98, 45.14], [-5.92, -5.51, 45.02], [-2.28, -1.95, 44.67], [-9.22, -5.02, 44.65], [-8.91, -3.19, 44.05], [-3.89, -2.1, 43.94], [-2.51, -5.97, 43.94], [-8.82, -6.34, 43.6], [-5.23, -4.84, 43.22], [-4.18, -3.42, 42.89], [-3.51, -5.17, 42.87], [-7.1, -2.34, 42.76], [-5.79, -3.6, 42.15], [-4.79, -6.15, 42.14], [-7.91, -6.32, 41.79], [-6.18, -5.22, 41.66], [-3.01, -3.98, 41.64], [-1.28, -2.88, 41.53], [-4.41, -3.05, 41.17], [-3.41, -5.6, 41.16], [-10.09, -6.86, 40.55], [-5.68, -4.03, 40.44], [-5.01, -5.78, 40.43], [-3.96, -4.36, 40.09], [-8.37, -2.86, 39.71], [-6.68, -3.23, 39.37], [-5.3, -7.11, 39.37], [-8.29, -6.0, 39.25], [-7.98, -4.18, 38.66], [-0.91, -1.59, 38.64], [-3.27, -3.69, 38.29], [-1.31, -3.23, 38.17], [-6.18, -2.06, 38.13], [-4.22, -1.59, 38.02], [-6.59, -3.69, 37.67], [-5.52, -6.76, 37.65], [-5.21, -4.93, 37.05], [-8.19, -3.83, 36.94], [-0.81, -2.05, 36.94], [-7.12, -2.42, 36.6], [-9.53, -6.58, 36.22], [-8.48, -5.16, 35.88], [-7.82, -6.91, 35.86], [-3.4, -4.08, 35.76], [-2.09, -5.34, 35.15], [-3.09, -2.23, 35.15], [-6.2, -2.38, 34.78], [-2.49, -6.95, 34.67], [-7.33, -5.71, 34.64], [-5.6, -4.62, 34.51], [-8.72, -4.77, 34.16], [-1.71, -1.67, 34.17], [-8.36, -2.9, 33.62], [-10.01, -5.76, 33.42], [-3.3, -1.85, 33.43], [-8.27, -6.07, 33.11], [-4.73, -4.58, 32.67], [-3.04, -4.97, 32.31], [-3.63, -3.19, 32.39], [-6.72, -2.06, 32.1], [-4.36, -5.9, 31.58], [-5.27, -3.25, 31.65], [-7.66, -5.5, 31.28], [-5.74, -4.91, 31.17], [-2.51, -3.77, 31.08], [-8.53, -3.39, 30.89], [-2.97, -5.43, 30.57], [-3.83, -2.72, 30.72], [-9.41, -6.53, 30.09], [-4.66, -5.44, 29.9], [-5.07, -3.74, 30.02], [-3.51, -4.07, 29.62]], "relaxed_positions_A": [[-6.0, -1.43, 8.17], [-8.0, -2.81, 8.17], [-8.0, -4.24, 10.14], [-6.0, -5.66, 10.14], [-6.0, -1.41, 12.15], [-8.0, -2.83, 12.15], [-8.0, -4.24, 14.15], [-6.0, 0.0, 14.15], [-6.0, -1.41, 16.15], [-8.0, -2.83, 16.15], [-8.0, -4.24, 18.15], [-6.0, -5.66, 18.15], [-6.0, -1.41, 20.15], [-8.0, -2.83, 20.15], [-8.0, -4.24, 22.15], [-6.0, 0.0, 22.15], [-6.02, -1.41, 24.14], [-7.96, -2.89, 24.23], [-8.01, -4.15, 26.41], [-6.14, -5.81, 26.42], [-6.17, -1.28, 28.38], [-8.22, -2.61, 28.47], [-6.0, -0.52, 6.93], [-7.99, -3.72, 6.93], [-2.0, -1.43, 8.17], [-4.0, -2.81, 8.17], [-4.0, -4.24, 10.14], [-10.0, -5.66, 10.14], [-2.0, -1.41, 12.15], [-4.0, -2.83, 12.15], [-4.0, -4.24, 14.15], [-2.0, 0.0, 14.15], [-2.0, -1.41, 16.15], [-4.0, -2.83, 16.15], [-4.0, -4.24, 18.15], [-2.0, -5.66, 18.15], [-2.0, -1.41, 20.15], [-4.0, -2.83, 20.15], [-4.0, -4.24, 22.15], [-2.0, 0.0, 22.15], [-1.97, -1.48, 24.13], [-4.04, -2.84, 24.12], [-4.18, -4.36, 26.02], [-2.01, -5.49, 25.99], [-2.26, -1.26, 28.07], [-4.01, -2.91, 27.9], [-2.0, -0.52, 6.93], [-3.99, -3.72, 6.93], [-6.0, -7.09, 8.17], [-8.0, -8.46, 8.17], [-8.0, -9.9, 10.14], [-6.0, -11.31, 10.14], [-6.0, -7.07, 12.15], [-8.0, -8.49, 12.15], [-8.0, -9.9, 14.15], [-6.0, -5.66, 14.15], [-6.0, -7.07, 16.15], [-8.0, -8.49, 16.15], [-8.0, -9.9, 18.15], [-2.0, 0.0, 18.15], [-6.0, -7.07, 20.15], [-8.0, -8.49, 20.15], [-8.0, -9.9, 22.15], [-6.0, -5.66, 22.15], [-6.05, -7.05, 24.24], [-8.03, -8.47, 24.1], [-7.97, -10.03, 25.94], [-5.94, -11.31, 26.06], [-5.44, -6.86, 28.72], [-8.4, -8.85, 27.94], [-6.0, -6.18, 6.93], [-7.99, -9.37, 6.93], [-10.0, -7.09, 8.17], [-4.0, -8.46, 8.17], [-4.0, -9.9, 10.14], [-10.0, -11.31, 10.14], [-10.0, -7.07, 12.15], [-4.0, -8.49, 12.15], [-4.0, -9.9, 14.15], [-10.0, -5.66, 14.15], [-10.0, -7.07, 16.15], [-4.0, -8.49, 16.15], [-4.0, -9.9, 18.15], [-6.0, 0.0, 18.15], [-10.0, -7.07, 20.15], [-4.0, -8.49, 20.15], [-4.0, -9.9, 22.15], [-10.0, -5.66, 22.15], [-10.01, -7.05, 24.12], [-4.02, -8.46, 24.17], [-3.95, -9.86, 26.18], [-6.04, -0.08, 26.2], [-9.81, -6.95, 27.83], [-3.74, -8.5, 28.2], [-10.0, -6.18, 6.93], [-3.99, -9.37, 6.93], [-3.83, -10.64, 53.59], [-10.25, -10.93, 53.38], [-10.8, -9.4, 53.39], [-5.98, -8.22, 53.07], [-7.43, -0.73, 52.76], [-4.4, -9.31, 52.74], [-2.73, -0.13, 52.17], [-4.79, -11.02, 52.22], [-9.57, -9.8, 52.25], [-7.65, -9.33, 52.04], [-5.97, -0.17, 51.78], [-10.92, -8.81, 51.77], [-4.48, -1.33, 51.31], [-7.58, -0.26, 51.02], [-4.21, -9.78, 51.02], [-10.5, -10.16, 50.73], [-6.94, -8.64, 50.23], [-5.88, -7.21, 49.92], [-5.21, -8.97, 49.9], [-2.86, -0.47, 49.73], [-7.48, -7.37, 49.19], [-6.49, -9.93, 49.15], [-9.61, -10.11, 48.87], [-7.89, -8.99, 48.7], [-4.7, -7.75, 48.69], [-4.96, -1.01, 48.57], [-8.1, -1.16, 48.21], [-5.1, -9.37, 48.2], [-11.78, -10.62, 47.59], [-7.38, -7.8, 47.49], [-6.71, -9.55, 47.47], [-5.66, -8.12, 47.13], [-4.07, -0.97, 46.76], [-2.38, -1.34, 46.41], [-7.0, -10.87, 46.41], [-9.98, -9.77, 46.29], [-9.67, -7.94, 45.7], [-8.6, -11.01, 45.68], [-4.97, -7.45, 45.33], [-5.01, -1.33, 45.22], [-1.87, -0.17, 45.17], [-11.92, -11.01, 45.06], [-8.28, -7.46, 44.71], [-7.21, -10.53, 44.69], [-6.91, -8.7, 44.09], [-9.89, -7.6, 43.98], [-4.51, -0.16, 43.98], [-2.82, -0.53, 43.64], [-11.23, -10.35, 43.26], [-10.18, -8.92, 42.92], [-9.51, -10.67, 42.91], [-5.1, -7.85, 42.8], [-3.78, -9.11, 42.19], [-6.78, -0.34, 42.18], [-1.91, -0.51, 41.83], [-4.18, -10.72, 41.7], [-9.01, -9.49, 41.68], [-7.28, -8.39, 41.57], [-10.4, -8.55, 41.2], [-9.41, -11.11, 41.19], [-4.08, -1.04, 40.58], [-3.68, -9.54, 40.48], [-7.01, 0.03, 40.46], [-9.96, -9.86, 40.13], [-6.37, -8.37, 39.75], [-4.68, -8.73, 39.41], [-7.3, -1.3, 39.41], [-2.28, -0.19, 39.29], [-5.97, -9.68, 38.7], [-6.91, -7.09, 38.68], [-9.27, -9.19, 38.33], [-7.31, -8.73, 38.21], [-4.18, -7.56, 38.17], [-10.22, -7.09, 38.06], [-4.58, -9.2, 37.71], [-7.51, -0.95, 37.68], [-11.21, -10.44, 37.09], [-6.19, -9.34, 36.98], [-6.81, -7.56, 36.97], [-5.12, -7.92, 36.63], [-3.53, -0.77, 36.25], [-6.48, -10.66, 35.92], [-1.81, -1.1, 35.9], [-9.4, -9.59, 35.8], [-8.09, -10.84, 35.19], [-9.09, -7.74, 35.18], [-4.19, -7.91, 34.81], [-4.46, -1.14, 34.69], [-1.3, 0.1, 34.71], [-11.57, -10.15, 34.5], [-6.69, -10.27, 34.23], [-7.71, -7.19, 34.19], [-6.35, -8.42, 33.61], [-3.94, 0.05, 33.48], [-9.32, -7.37, 33.46], [-2.19, -0.24, 33.16], [-10.64, -10.14, 32.66], [-8.93, -10.48, 32.39], [-9.59, -8.7, 32.39], [-4.62, -7.68, 32.15], [-6.17, -0.15, 31.61], [-11.16, -8.87, 31.56], [-5.47, -11.01, 31.33], [-11.53, -10.54, 31.07], [-8.38, -9.26, 31.22], [-6.42, -8.82, 31.01], [-8.69, -10.94, 30.7], [-9.74, -8.31, 30.68], [-3.17, -0.78, 30.2], [-10.24, -11.06, 29.88], [-10.93, -9.4, 29.87], [-9.18, -9.63, 29.68], [-5.83, -4.98, 53.59], [-4.25, -5.27, 53.38], [-4.8, -3.74, 53.39], [-7.98, -2.56, 53.07], [-5.43, -6.38, 52.76], [-6.4, -3.65, 52.74], [-8.73, -5.78, 52.17], [-6.79, -5.37, 52.22], [-3.56, -4.14, 52.25], [-1.65, -3.67, 52.04], [-3.97, -5.82, 51.78], [-4.92, -3.15, 51.77], [-10.49, -6.98, 51.31], [-5.58, -5.92, 51.02], [-6.21, -4.13, 51.02], [-4.5, -4.5, 50.73], [-8.94, -2.98, 50.23], [-7.88, -1.55, 49.92], [-7.21, -3.31, 49.9], [-8.86, -6.13, 49.73], [-1.48, -1.71, 49.19], [-8.49, -4.27, 49.15], [-3.61, -4.45, 48.87], [-1.88, -3.34, 48.7], [-6.7, -2.1, 48.69], [-2.96, -6.67, 48.57], [-6.1, -6.82, 48.21], [-7.11, -3.71, 48.2], [-5.78, -4.96, 47.59], [-1.37, -2.14, 47.49], [-8.71, -3.89, 47.47], [-7.66, -2.47, 47.13], [-10.07, -6.63, 46.76], [-8.38, -7.0, 46.41], [-9.0, -5.22, 46.41], [-3.98, -4.11, 46.29], [-3.67, -2.29, 45.7], [-2.6, -5.36, 45.68], [-6.97, -1.8, 45.33], [-3.01, -6.99, 45.22], [-7.88, -5.83, 45.17], [-5.92, -5.36, 45.06], [-2.28, -1.8, 44.71], [-9.21, -4.87, 44.69], [-8.91, -3.04, 44.09], [-3.89, -1.94, 43.98], [-2.51, -5.82, 43.98], [-8.82, -6.19, 43.64], [-5.23, -4.69, 43.26], [-4.18, -3.27, 42.92], [-3.51, -5.01, 42.91], [-7.1, -2.19, 42.8], [-5.78, -3.45, 42.19], [-4.78, -5.99, 42.18], [-7.91, -6.16, 41.83], [-6.18, -5.07, 41.7], [-3.01, -3.83, 41.68], [-1.28, -2.73, 41.57], [-4.4, -2.9, 41.2], [-3.41, -5.45, 41.19], [-10.09, -6.7, 40.58], [-5.68, -3.88, 40.48], [-5.01, -5.63, 40.46], [-3.96, -4.21, 40.13], [-8.37, -2.71, 39.75], [-6.68, -3.08, 39.41], [-5.3, -6.95, 39.41], [-8.28, -5.85, 39.29], [-7.97, -4.02, 38.7], [-0.9, -1.44, 38.68], [-3.27, -3.53, 38.33], [-1.31, -3.07, 38.21], [-6.18, -1.91, 38.17], [-4.22, -1.44, 38.06], [-6.58, -3.54, 37.71], [-5.51, -6.61, 37.68], [-5.21, -4.78, 37.09], [-8.19, -3.68, 36.98], [-0.81, -1.9, 36.97], [-7.12, -2.27, 36.63], [-9.53, -6.43, 36.25], [-8.48, -5.01, 35.92], [-7.81, -6.75, 35.9], [-3.4, -3.93, 35.8], [-2.08, -5.19, 35.19], [-3.08, -2.08, 35.18], [-6.18, -2.24, 34.83], [-2.49, -6.8, 34.7], [-7.33, -5.57, 34.68], [-5.6, -4.48, 34.55], [-8.71, -4.63, 34.2], [-1.69, -1.52, 34.21], [-8.36, -2.77, 33.64], [-9.99, -5.62, 33.46], [-3.28, -1.71, 33.46], [-8.26, -5.93, 33.13], [-4.7, -4.46, 32.73], [-3.02, -4.84, 32.35], [-3.61, -3.05, 32.41], [-6.68, -1.95, 32.21], [-4.33, -5.8, 31.65], [-5.25, -3.15, 31.7], [-7.63, -5.41, 31.29], [-5.71, -4.82, 31.22], [-2.5, -3.65, 31.13], [-8.53, -3.3, 30.9], [-2.92, -5.31, 30.63], [-3.82, -2.61, 30.75], [-9.41, -6.45, 30.1], [-4.59, -5.34, 29.96], [-5.04, -3.66, 30.1], [-3.5, -3.97, 29.64]], "largest_force_eV_per_A": 0.079}, "notes_on_the_results": {"warnings": ["Alone, the slab of Ge has states deep in its gap, as a face that isn't fully reconstructed does. Its bare levels, the dipole and the work may therefore be far from a real surface's, and so may the line-up where the crystals hardly bond."]}, "run_times": ["structure search with the learned potential PET-MAD and D3 (320 atoms): 892 s on 16 vCPUs (AMD EPYC).", "r²SCAN+rVV10 potentials and edges of a bulk crystal in our DFT code, 2 runs (2 to 32 atoms): 3 to 14 s each on 16 vCPUs (AMD EPYC).", "HSE06 band edges of a bulk crystal in our DFT code, 2 runs (2 to 32 atoms): 4 to 16 s each on 16 vCPUs (AMD EPYC, Intel Xeon).", "r²SCAN+rVV10 relaxation of a slab in our DFT code, 3 runs (96 to 320 atoms): 89 to 1,889 s each on 16 vCPUs (AMD EPYC).", "r²SCAN+rVV10 single point of a slab in our DFT code (320 atoms): 248 s on 60 vCPUs (Intel Xeon).", "r²SCAN+rVV10 single point of a slab in our DFT code, 2 runs (96 to 224 atoms): 69 to 97 s each on 16 vCPUs (AMD EPYC)."]}